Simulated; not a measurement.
{"reaction": "Pt(CH3)Cl(CO)2 + Al(CH3)3 → Pt(CH3)2(CO)2 + Al(CH3)2Cl", "what": "Exchange of ligands in the gas: Cl on Pt changes places with CH3 on the Al of Al(CH3)3.", "about": "One reaction of two uncharged molecules in the gas. The first is a precursor for atomic layer or chemical vapour deposition, a fragment of one or the product of its earlier exchanges, and the other a co-reactant, etchant, by-product or radical that it may meet. Such reactions run where doses overlap, and are only analogues of those on a surface. The reaction was listed by rule, so the same pair may react faster in another way, and its molecules may never have been made. Each is taken as a monomer, though some, such as BH3 and many of Al's, dimerise. Formulas show which atoms are joined, and no multiple bonds.", "method": {"program": "PySCF 2.15.1, in Gaussian basis sets with density fitting. Elements beyond Kr have scalar-relativistic core potentials, and lighter ones no relativity.", "search": "The learned potential OrbMol-v2 searched each molecule's shapes, conformers and spins. It sought the path from random guesses with the bonds half made, and by drawing the free molecules together, and followed each saddle down on both sides. Isomers of one complex are taken to interconvert freely.", "structures": "The lowest few forms of each molecule and the lowest path's saddles were relaxed in ωB97X-D3(BJ), in def2-TZVP with def2-SVP on C and H. So were that path's intermediates, and the reactants' complex and the deepest one where the potential binds them by over 34 kJ/mol, in one whole spin. That functional also gave the harmonic vibrations (by finite differences), the dipoles, the Mayer bond orders and the Hirshfeld charges, whose free atoms are spherical, spin-restricted Hartree–Fock ones.", "energies": "Single points on those structures in def2-TZVPD, with no counterpoise correction. ωB97M-V is the main method, and each molecule has the spin that is lowest in it. Open shells are unrestricted, and so is a singlet saddle, pair's complex or molecule with a partly filled d shell, where ωB97X-D3(BJ) finds that lower. Those states were tested for stability only in that functional, from which the others start. The d⁰ molecules of Cr, Ru and Os were tested too, unless a doubt says otherwise, but are taken as open shells only where all four functionals prefer that by 8 kJ/mol or more, since exact exchange favours it. Other singlet molecules are restricted and untested. r²SCAN has no exact exchange, and usually puts barriers too low. Spin–orbit coupling is left out, but for the levels of free O, OH and halogen atoms, which are from separate first-order PBE0 runs in our DFT code.", "CCSD(T)": "On restricted Hartree–Fock orbitals with a frozen core, in def2-TZVPP, plus MP2's change on going to def2-QZVPP. It isn't extrapolated to a complete basis. Transition metals' outer s and p shells, and the d shells of Ga to Br and In to I, are correlated in these valence bases with no counterpoise correction, which overbinds their saddles and complexes (by up to 26 kJ/mol, or 39%, in a few tests in MP2).", "thermal_terms": "Ideal gases at 1 bar, of rigid rotors with unscaled harmonic vibrations, each in one conformer. The entropy of modes under about 100 cm⁻¹ is damped by Grimme's formula. All the methods share these terms.", "rates": "Transition-state theory from the free reactants over each saddle, with Eckart's tunnelling. That is in series with their meeting, as hard spheres 5 Å across, and with the products' parting, by detailed balance with such a meeting (or for a single product, with its falling apart at kT/h). They're forward rates, in the limit of high pressure, with any complex in a steady state. An error of 10 kJ/mol changes one eightfold at 300 °C. The shared entropies' error can be tenfold too, and isn't in the spread."}, "known_errors": ["Against measurements on small molecules, ωB97M-V missed three of our five marks. Its reaction enthalpies are off by 7 kJ/mol on average (8%) in 27 cases with no transition metal, which passed, and by 20 (24%) in 14 with one, which missed. Its 16 rates of abstraction are off threefold on average, which passed. Its 12 other rates are off twentyfold, and their changes between like cases by 106%, which missed. The worst are its only two of transition metals: Ti(NMe2)4 with NH3 is ten million times too slow, for no known reason, and Fe(CO)4 with H2, which changes spin, 20,000 times too fast. Its 20 activation energies are off by 7 kJ/mol (42%), which missed. In that order CCSD(T), which lacks that Ti case, is off by 6%, 16%, elevenfold, eightfold and 21%. Four more cases have no calculated rate. Nearly all the rates are of silanes and germanes, and none is of Mo, W, Ru, Rh or Ir, nor of an exchange between centres, a silylation, an addition to an oxo or a transfer of O.", "In 47 random cases with a rate, most of them small, a separate search from other random starts gave one over ten times higher in 1 (2%), by 300,000 times, and over ten times lower in 2.", "DFT refines only the potential's lowest saddle for a stage, unless that fails. "], "molecules": {"Pt(CH3)Cl(CO)2": {"spin": "singlet", "reacting_bonds": ["Pt–Cl 2.30 Å, order 0.77"], "charges_e": ["Pt +0.30"], "dipole_D": 3.94, "symmetry_number": 1}, "Al(CH3)3": {"spin": "singlet", "reacting_bonds": ["Al–C 1.96 Å, order 1.05"], "dipole_D": 0.01, "symmetry_number": 6}, "Pt(CH3)2(CO)2": {"spin": "singlet", "reacting_bonds": ["Pt–C 2.09 Å, order 0.88"], "charges_e": ["Pt +0.27"], "dipole_D": 1.46, "symmetry_number": 2}, "Al(CH3)2Cl": {"spin": "singlet", "reacting_bonds": ["Al–Cl 2.11 Å, order 1.14"], "charges_e": ["Al +0.58"], "dipole_D": 2.18, "symmetry_number": 2}}, "reaction_enthalpy_at_298_K_kJ_mol": {"ωB97M-V": -73.0, "PW6B95-D3(BJ)": -71.2, "PBE0-D3(BJ)": -72.2, "r²SCAN-D4": -73.0, "CCSD(T)": -77.6, "range": "6.4 kJ/mol, 9% of their mean size", "signs": "agree"}, "of_which_zero_point_kJ_mol": 4.4, "reaction_entropy_at_298_K_J_mol_K": 3.0, "ωB97M-V_reaction_free_energy_at_1_bar_kJ_mol": {"100 °C": -74.3, "200 °C": -74.8, "300 °C": -75.4, "400 °C": -75.9}, "paths": [{"whole_spin": "singlet", "tries": 128, "path": "The lowest found. A lower one may exist.", "stages": [{"saddle_between": "the reactants' complex and the products' complex, by descents on the potential, whose saddle is like this one", "imaginary_mode_cm-1": "130i", "enthalpy_over_the_free_reactants_at_298_K_kJ_mol": {"ωB97M-V": -22.8, "PBE0-D3(BJ)": -22.9, "r²SCAN-D4": -23.8, "range": "1.0 kJ/mol, 4% of their mean size", "signs": "agree"}, "of_which_zero_point_kJ_mol": 6.7, "entropy_at_298_K_J_mol_K": -199.0, "parting": ["Pt–Cl 2.45 Å, order 0.46", "Al–C 2.04 Å, order 0.84"], "forming": ["Pt–C 2.59 Å, order 0.20", "Al–Cl 2.32 Å, order 0.55"], "charge_on_the_first_reactants_atoms_e": 0.27, "structure_Å": "Pt 0.00 0.00 0.00; C 1.12 -0.74 -1.58; H 1.54 -1.69 -1.24; H 1.95 -0.06 -1.83; H 0.50 -0.91 -2.47; C -0.46 1.36 -1.19; O -0.72 2.18 -1.93; C -0.97 0.72 1.62; O -1.46 1.17 2.52; Cl 1.60 -1.08 1.51; Al -0.17 -2.57 1.50; C -1.29 -2.24 -0.18; H -2.00 -1.46 -0.52; H -0.85 -2.71 -1.06; H -1.97 -2.99 0.27; C -1.20 -2.15 3.13; H -0.64 -1.51 3.84; H -1.43 -3.09 3.67; H -2.17 -1.66 2.93; C 0.69 -4.31 1.25; H -0.05 -5.13 1.18; H 1.29 -4.34 0.33; H 1.36 -4.55 2.09"}], "lowest_complexes_found": [{"what": "the products' complex", "enthalpy_over_the_free_reactants_at_298_K_kJ_mol": {"ωB97M-V": -122.5, "PW6B95-D3(BJ)": -122.6, "PBE0-D3(BJ)": -120.1, "r²SCAN-D4": -120.6, "range": "2.5 kJ/mol, 2% of their mean size", "signs": "agree"}, "entropy_at_298_K_J_mol_K": -184.1, "parting": ["Pt–Cl 3.56 Å, order 0.04", "Al–C 3.50 Å, order 0.03"], "forming": ["Pt–C 2.07 Å, order 0.92", "Al–Cl 2.17 Å, order 0.99"], "other_bonds_between_the_two": ["Pt–Al 2.65 Å, order 0.43"], "charge_on_the_first_reactants_atoms_e": 0.15}, {"what": "the reactants' complex", "enthalpy_over_the_free_reactants_at_298_K_kJ_mol": {"ωB97M-V": -55.8, "PW6B95-D3(BJ)": -55.5, "PBE0-D3(BJ)": -51.7, "r²SCAN-D4": -49.4, "range": "6.4 kJ/mol, 12% of their mean size", "signs": "agree"}, "entropy_at_298_K_J_mol_K": -171.1, "parting": ["Pt–Cl 2.33 Å, order 0.60", "Al–C 1.97 Å, order 1.01"], "forming": ["Pt–C 3.48 Å, order 0.04", "Al–Cl 2.47 Å, order 0.40"], "charge_on_the_first_reactants_atoms_e": 0.33}]}], "rates": {"°C": [100, 200, 300, 400], "log10_rate_constant_cm3_per_molecule_and_s": {"ωB97M-V": [-13.6, -14.0, -14.2, -14.4], "PBE0-D3(BJ)": [-13.6, -14.0, -14.2, -14.3], "r²SCAN-D4": [-13.4, -13.9, -14.1, -14.3], "range": [0.2, 0.1, 0.1, 0.1]}, "ωB97M-V_log10_chance_per_collision": [-4.0, -4.5, -4.8, -4.9], "ωB97M-V_limited_at_300_°C_by": "a saddle", "ωB97M-V_tunnelling_factor_at_the_highest_saddle": [1.0, 1.0, 1.0, 1.0]}, "doubts": ["Some of these results are doubtful; see the notes after them."], "notes_on_the_results": {"doubts": ["The singlet saddle didn't converge in PW6B95-D3(BJ).", "Its highest saddle lies below the free reactants in electronic energy, where transition-state theory overstates the rate. No barrier was sought on the way into the complex before it."]}, "run_times": ["search over shapes, conformers and spins, with the learned potential OrbMol-v2, 4 runs (10 to 13 atoms): 26 to 45 s each on 4 vCPUs (AMD EPYC, Intel Xeon).", "ωB97X-D3(BJ) relaxations and vibrations, and single points in four functionals, in PySCF, 2 runs (10 to 13 atoms): 328 to 477 s each on 8 vCPUs (AMD EPYC).", "ωB97X-D3(BJ) relaxations and vibrations, and single points in four functionals, in PySCF, 2 runs (10 to 13 atoms): 141 to 320 s each on 4 vCPUs (AMD EPYC).", "search for a reaction's path, with the learned potential OrbMol-v2, 2 runs (23 atoms): 518 to 818 s each on 16 vCPUs (AMD EPYC, Intel Xeon).", "ωB97X-D3(BJ) saddle search and vibrations, and single points in four functionals, in PySCF (23 atoms): 5,068 s on 16 vCPUs (AMD EPYC).", "ωB97X-D3(BJ) relaxation of a complex, its vibrations, and single points in four functionals, in PySCF, 2 runs (23 atoms): 2,438 to 3,016 s each on 16 vCPUs (AMD EPYC, Intel Xeon).", "CCSD(T) in a triple-zeta basis, and MP2 in that and a quadruple-zeta one, in PySCF, 2 runs (10 to 13 atoms): 1,500 to 2,012 s each on 16 vCPUs (AMD EPYC, Intel Xeon).", "CCSD(T) in a triple-zeta basis, and MP2 in that and a quadruple-zeta one, in PySCF, 2 runs (10 to 13 atoms): 167 to 398 s each on 8 vCPUs (AMD EPYC)."]}